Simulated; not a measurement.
{"series": "Thermal ALD from Ru(acac)2(CO)2 and AlCl3 and then H2", "what_changes": "the film or its face", "about": "These values are gathered from the members' own records, and the series may have further members that aren't given here. A pair of members is compared in the methods that have both. The methods disagree on it if two put it in opposite orders, each by more than any stated margin, and it's otherwise too close to tell if one is within that margin. Signs are counted likewise. A percentage is null where the mean size is within the margin. Agreement between methods doesn't show that they're right.", "quantities": [{"quantity": "the lowest temperature at which one dose of the precursor by itself leaves a C atom a nm² in broken ligands, in K", "methods_and_checks": ["Our own mean-field simulations of thermal ALD on one face of the film, every 25 °C from 50 to 650 °C, with rate constants from plane-wave DFT: rev-vdW-DF2's structures and vibrations, and each functional's single points. Doses are 10 Pa of the precursor for 2 s and 100 Pa of each co-reactant for 10 s. optB88-vdW is close kin to rev-vdW-DF2, and RPBE has no dispersion, which can give a molecule a false barrier to landing. The model has only the film's own surface and buries free carbon only where a quantity says so, so it can miss the decomposition that ends a real window. It assumes that by-products never return, so that an uphill cycle can run, that a dose of Si or B limits itself, and that just one layer of a compound film can react in a cycle, and mixes freely. It also assumes that H and a co-reactant's own species don't crowd the precursor's, though in DFT's layers they do. Many windows rest on that, so a note gives rev-vdW-DF2's value with shared crowding where it differs. Each cycle has its own list of steps, whose choice can change a carbon-bearing precursor's growth hundreds of times, and decide whether there is any. A full layer can jam, since a step's products need their whole size in it, which can give a false lack of growth. Growth can be very sensitive to those sizes: making one residue 7% smaller cut one cycle's a hundredfold, and giving fragments that differ only in H their own sizes, in place of one, moved some onsets by over 200 K, in several functionals alike. Growth counts as the film's where it's near its composition, the precursor doesn't go on depositing with its residues, and no one foreign solid stays favoured, with over one atom a nm² of its foreign elements on the face, through all the doses (in unlimited growth, the precursor's) of the last cycle, or of most of the last ones where they swing. One usually is after some dose, so a real film may be impure. Growth doesn't count as self-limited where a longer dose of the precursor, or of a co-reactant with Al or Zn, was found to raise the deposit steeply, to several layers. All four functionals put every checked deposition from a halide, a carbonyl or RuO4 too far uphill, by about half of its enthalpy's mean size, so a lack of growth, or etching, may be false even where they agree. This model missed our pass mark against published processes (70% of each outcome right, and temperatures within 50 K, better than guessing their median and 75% in order). So did an earlier version, whose cases guided its changes. It ran at its own doses, on flat faces, and is fitted to no case, but wasn't built blind to any. Growth counted, self-limited or not, at any temperature that the paper tried, unless one foreign solid stayed favoured. The figures are rev-vdW-DF2's. Its new cases are too few for a pass. Of 6 processes that grew the metal, it grew it in 3, but all of those are just old cases with one more dose. In 6 that grew an oxide or a nitride, it grew no metal, but nothing else either. For 7 precursors, its temperatures of decomposition were a mean 219 K from the published ones (42% of the absolute temperature; +162 K with its sign), or 120 K (23%; +40 K) if their carbon can become graphite, against 85 K for guessing their median. Many of the published ones are only upper bounds, and one is disputed. On the old cases, which are no test of the changes, it grew the metal in 19 of the 24 that did (RPBE in 4, and rev-vdW-DF2 in 2 if every adsorbate crowds every other), and wrongly in 3 of the 11 that didn't. It was off by 78 K (16%; +58 K) in 18 lowest reported temperatures of growth, against 47 K for guessing, and by 267 K (50%; +255 K) in 8 of decomposition, or 126 K (24%; +37 K) with graphite, against 86 K. Temperatures outside 50 to 650 °C count as those ends, and without graphite 9 of the 15 precursors didn't decompose below 650 °C. Most of the processes that grew the metal burn the ligands of Ru, Rh or Ir, and none confirms the model's growth from a chloride, or of a silicide or an aluminide. The model also missed our pass mark on published processes for Co, Cu, Ni, Pt, W and four nitrides, with no silicide or aluminide among them. They were listed beforehand, but the model was then changed after runs on closely related cycles, and a few weren't calculated. In rev-vdW-DF2 it grew the metal in 13 of 15 that did (7 if every adsorbate crowds every other, and 4 in RPBE), though two of those were only a Cu precursor's own decomposition. The count stayed at 13 until more of nitrogen's steps were added, which made it 14, but that came after these results had been seen, so the gain is no test. It grew the metal in just 2 of 12 more that had been set aside as poorer tests. It grew a conducting nitride in 2 of 10 that did, and only from 450 °C. Of 28 that gave an oxide, another nitride or nothing, it wrongly grew the conductor in 11 (4 with that crowding), and nothing in 14. With O₂ or O₃ as the only co-reactant, all 12 processes of Co, Cu, Ni and W really gave oxides, but it gave the metal in 7. It was off by a mean 122 K (23% of the absolute temperature; +89 K with its sign) in 11 lowest reported temperatures of growth, most of all on the nitrides, against 79 K for guessing their median. In 11 temperatures of decomposition, many only bounds and none on Cu or Ni, it was off by 264 K (51%; +264 K), or 135 K (26%; +84 K) with graphite, against 66 K. Those figures count as 650 °C the 2 that didn't grow below that, and the 7 that didn't decompose (1 with graphite)."], "members": [{"member": "RuAl(100)", "note": "Perhaps lower in rev-vdW-DF2, r²SCAN+rVV10, optB88-vdW and RPBE. As the precursor lands, a ligand already lets go of much of its hold on the metal, so its binding includes that, and its first barriers aren't those of the whole molecule. Whether a search finds such a form is partly chance, and can make similar precursors' binding differ by over 2 eV. The precursor's carbon has no sink in the model's main runs, so any that stays shuts the face, and limits the growth by assumption. A lack of deposition by the precursor alone, or a window's upper end, is therefore no sign that it's stable. In the other limit, if its carbon can also become graphite with no barrier, which may be too easy, the precursor alone still stops up to 650 °C in rev-vdW-DF2. Other residues, or fragments that don't reach bare C, can still shut the face, so that is no sign of stability either. Near or below the simulated amounts of O*, DFT's layers rebuild the face or react, so their saturation is unsure, and a real face may go on reacting.", "rev-vdW-DF2": 323.0, "r²SCAN+rVV10": 323.0, "optB88-vdW": 323.0, "RPBE": 323.0}, {"member": "RuAl(110)", "note": "None up to 923 K in RPBE. Perhaps lower in rev-vdW-DF2, r²SCAN+rVV10 and optB88-vdW. The precursor's carbon has no sink in the model's main runs, so any that stays shuts the face, and limits the growth by assumption. A lack of deposition by the precursor alone, or a window's upper end, is therefore no sign that it's stable. In the other limit, if its carbon can also become graphite with no barrier, which may be too easy, the precursor alone first goes on depositing at 450 °C in rev-vdW-DF2. Only bare C atoms and chains become graphite, so any other fragments can jam the face, and delay that by over 100 K.", "rev-vdW-DF2": 323.0, "r²SCAN+rVV10": 323.0, "optB88-vdW": 323.0}], "agreement": {"margin": 25.0, "all methods but RPBE": {"on_each_member's_sign": {"agree": 2, "disagree": 0}, "on_each_pair's_order": {"agree": 0, "disagree": 0, "too_close_to_tell": 1}}, "all methods": {"on_each_member's_sign": {"agree": 2, "disagree": 0}, "on_each_pair's_order": {"agree": 0, "disagree": 0, "too_close_to_tell": 1}}, "r²SCAN+rVV10 against rev-vdW-DF2": {"on_each_member's_sign": {"agree": 2, "disagree": 0}, "on_each_pair's_order": {"agree": 0, "disagree": 0, "too_close_to_tell": 1}, "mean_difference": 0.0, "mean_absolute_difference_as_percent_of_the_mean_size": 0.0, "mean_absolute_difference_in_changes_between_members_as_percent_of_their_mean_size": null}, "optB88-vdW against rev-vdW-DF2": {"on_each_member's_sign": {"agree": 2, "disagree": 0}, "on_each_pair's_order": {"agree": 0, "disagree": 0, "too_close_to_tell": 1}, "mean_difference": 0.0, "mean_absolute_difference_as_percent_of_the_mean_size": 0.0, "mean_absolute_difference_in_changes_between_members_as_percent_of_their_mean_size": null}}}, {"quantity": "the lowest temperature at which the precursor by itself goes on depositing if its carbon can also become graphite with no barrier, in K", "methods_and_checks": ["Our own mean-field simulations of thermal ALD on one face of the film, every 25 °C from 50 to 650 °C, with rate constants from plane-wave DFT: rev-vdW-DF2's structures and vibrations, and each functional's single points. Doses are 10 Pa of the precursor for 2 s and 100 Pa of each co-reactant for 10 s. optB88-vdW is close kin to rev-vdW-DF2, and RPBE has no dispersion, which can give a molecule a false barrier to landing. The model has only the film's own surface and buries free carbon only where a quantity says so, so it can miss the decomposition that ends a real window. It assumes that by-products never return, so that an uphill cycle can run, that a dose of Si or B limits itself, and that just one layer of a compound film can react in a cycle, and mixes freely. It also assumes that H and a co-reactant's own species don't crowd the precursor's, though in DFT's layers they do. Many windows rest on that, so a note gives rev-vdW-DF2's value with shared crowding where it differs. Each cycle has its own list of steps, whose choice can change a carbon-bearing precursor's growth hundreds of times, and decide whether there is any. A full layer can jam, since a step's products need their whole size in it, which can give a false lack of growth. Growth can be very sensitive to those sizes: making one residue 7% smaller cut one cycle's a hundredfold, and giving fragments that differ only in H their own sizes, in place of one, moved some onsets by over 200 K, in several functionals alike. Growth counts as the film's where it's near its composition, the precursor doesn't go on depositing with its residues, and no one foreign solid stays favoured, with over one atom a nm² of its foreign elements on the face, through all the doses (in unlimited growth, the precursor's) of the last cycle, or of most of the last ones where they swing. One usually is after some dose, so a real film may be impure. Growth doesn't count as self-limited where a longer dose of the precursor, or of a co-reactant with Al or Zn, was found to raise the deposit steeply, to several layers. All four functionals put every checked deposition from a halide, a carbonyl or RuO4 too far uphill, by about half of its enthalpy's mean size, so a lack of growth, or etching, may be false even where they agree. This model missed our pass mark against published processes (70% of each outcome right, and temperatures within 50 K, better than guessing their median and 75% in order). So did an earlier version, whose cases guided its changes. It ran at its own doses, on flat faces, and is fitted to no case, but wasn't built blind to any. Growth counted, self-limited or not, at any temperature that the paper tried, unless one foreign solid stayed favoured. The figures are rev-vdW-DF2's. Its new cases are too few for a pass. Of 6 processes that grew the metal, it grew it in 3, but all of those are just old cases with one more dose. In 6 that grew an oxide or a nitride, it grew no metal, but nothing else either. For 7 precursors, its temperatures of decomposition were a mean 219 K from the published ones (42% of the absolute temperature; +162 K with its sign), or 120 K (23%; +40 K) if their carbon can become graphite, against 85 K for guessing their median. Many of the published ones are only upper bounds, and one is disputed. On the old cases, which are no test of the changes, it grew the metal in 19 of the 24 that did (RPBE in 4, and rev-vdW-DF2 in 2 if every adsorbate crowds every other), and wrongly in 3 of the 11 that didn't. It was off by 78 K (16%; +58 K) in 18 lowest reported temperatures of growth, against 47 K for guessing, and by 267 K (50%; +255 K) in 8 of decomposition, or 126 K (24%; +37 K) with graphite, against 86 K. Temperatures outside 50 to 650 °C count as those ends, and without graphite 9 of the 15 precursors didn't decompose below 650 °C. Most of the processes that grew the metal burn the ligands of Ru, Rh or Ir, and none confirms the model's growth from a chloride, or of a silicide or an aluminide. The model also missed our pass mark on published processes for Co, Cu, Ni, Pt, W and four nitrides, with no silicide or aluminide among them. They were listed beforehand, but the model was then changed after runs on closely related cycles, and a few weren't calculated. In rev-vdW-DF2 it grew the metal in 13 of 15 that did (7 if every adsorbate crowds every other, and 4 in RPBE), though two of those were only a Cu precursor's own decomposition. The count stayed at 13 until more of nitrogen's steps were added, which made it 14, but that came after these results had been seen, so the gain is no test. It grew the metal in just 2 of 12 more that had been set aside as poorer tests. It grew a conducting nitride in 2 of 10 that did, and only from 450 °C. Of 28 that gave an oxide, another nitride or nothing, it wrongly grew the conductor in 11 (4 with that crowding), and nothing in 14. With O₂ or O₃ as the only co-reactant, all 12 processes of Co, Cu, Ni and W really gave oxides, but it gave the metal in 7. It was off by a mean 122 K (23% of the absolute temperature; +89 K with its sign) in 11 lowest reported temperatures of growth, most of all on the nitrides, against 79 K for guessing their median. In 11 temperatures of decomposition, many only bounds and none on Cu or Ni, it was off by 264 K (51%; +264 K), or 135 K (26%; +84 K) with graphite, against 66 K. Those figures count as 650 °C the 2 that didn't grow below that, and the 7 that didn't decompose (1 with graphite)."], "members": [{"member": "RuAl(100)", "note": "No temperature can be given in rev-vdW-DF2, r²SCAN+rVV10 and optB88-vdW. As the precursor lands, a ligand already lets go of much of its hold on the metal, so its binding includes that, and its first barriers aren't those of the whole molecule. Whether a search finds such a form is partly chance, and can make similar precursors' binding differ by over 2 eV. The precursor's carbon has no sink in the model's main runs, so any that stays shuts the face, and limits the growth by assumption. A lack of deposition by the precursor alone, or a window's upper end, is therefore no sign that it's stable. In the other limit, if its carbon can also become graphite with no barrier, which may be too easy, the precursor alone still stops up to 650 °C in rev-vdW-DF2. Other residues, or fragments that don't reach bare C, can still shut the face, so that is no sign of stability either. Near or below the simulated amounts of O*, DFT's layers rebuild the face or react, so their saturation is unsure, and a real face may go on reacting.", "RPBE": 898.0}, {"member": "RuAl(110)", "note": "No temperature can be given in RPBE. With shared crowding, 698 K. The precursor's carbon has no sink in the model's main runs, so any that stays shuts the face, and limits the growth by assumption. A lack of deposition by the precursor alone, or a window's upper end, is therefore no sign that it's stable. In the other limit, if its carbon can also become graphite with no barrier, which may be too easy, the precursor alone first goes on depositing at 450 °C in rev-vdW-DF2. Only bare C atoms and chains become graphite, so any other fragments can jam the face, and delay that by over 100 K.", "rev-vdW-DF2": 723.0, "r²SCAN+rVV10": 773.0, "optB88-vdW": 773.0}]}, {"quantity": "the width of the film's window of self-limited growth up to 400 °C, in K (25 for each temperature in it)", "methods_and_checks": ["Our own mean-field simulations of thermal ALD on one face of the film, every 25 °C from 50 to 650 °C, with rate constants from plane-wave DFT: rev-vdW-DF2's structures and vibrations, and each functional's single points. Doses are 10 Pa of the precursor for 2 s and 100 Pa of each co-reactant for 10 s. optB88-vdW is close kin to rev-vdW-DF2, and RPBE has no dispersion, which can give a molecule a false barrier to landing. The model has only the film's own surface and buries free carbon only where a quantity says so, so it can miss the decomposition that ends a real window. It assumes that by-products never return, so that an uphill cycle can run, that a dose of Si or B limits itself, and that just one layer of a compound film can react in a cycle, and mixes freely. It also assumes that H and a co-reactant's own species don't crowd the precursor's, though in DFT's layers they do. Many windows rest on that, so a note gives rev-vdW-DF2's value with shared crowding where it differs. Each cycle has its own list of steps, whose choice can change a carbon-bearing precursor's growth hundreds of times, and decide whether there is any. A full layer can jam, since a step's products need their whole size in it, which can give a false lack of growth. Growth can be very sensitive to those sizes: making one residue 7% smaller cut one cycle's a hundredfold, and giving fragments that differ only in H their own sizes, in place of one, moved some onsets by over 200 K, in several functionals alike. Growth counts as the film's where it's near its composition, the precursor doesn't go on depositing with its residues, and no one foreign solid stays favoured, with over one atom a nm² of its foreign elements on the face, through all the doses (in unlimited growth, the precursor's) of the last cycle, or of most of the last ones where they swing. One usually is after some dose, so a real film may be impure. Growth doesn't count as self-limited where a longer dose of the precursor, or of a co-reactant with Al or Zn, was found to raise the deposit steeply, to several layers. All four functionals put every checked deposition from a halide, a carbonyl or RuO4 too far uphill, by about half of its enthalpy's mean size, so a lack of growth, or etching, may be false even where they agree. This model missed our pass mark against published processes (70% of each outcome right, and temperatures within 50 K, better than guessing their median and 75% in order). So did an earlier version, whose cases guided its changes. It ran at its own doses, on flat faces, and is fitted to no case, but wasn't built blind to any. Growth counted, self-limited or not, at any temperature that the paper tried, unless one foreign solid stayed favoured. The figures are rev-vdW-DF2's. Its new cases are too few for a pass. Of 6 processes that grew the metal, it grew it in 3, but all of those are just old cases with one more dose. In 6 that grew an oxide or a nitride, it grew no metal, but nothing else either. For 7 precursors, its temperatures of decomposition were a mean 219 K from the published ones (42% of the absolute temperature; +162 K with its sign), or 120 K (23%; +40 K) if their carbon can become graphite, against 85 K for guessing their median. Many of the published ones are only upper bounds, and one is disputed. On the old cases, which are no test of the changes, it grew the metal in 19 of the 24 that did (RPBE in 4, and rev-vdW-DF2 in 2 if every adsorbate crowds every other), and wrongly in 3 of the 11 that didn't. It was off by 78 K (16%; +58 K) in 18 lowest reported temperatures of growth, against 47 K for guessing, and by 267 K (50%; +255 K) in 8 of decomposition, or 126 K (24%; +37 K) with graphite, against 86 K. Temperatures outside 50 to 650 °C count as those ends, and without graphite 9 of the 15 precursors didn't decompose below 650 °C. Most of the processes that grew the metal burn the ligands of Ru, Rh or Ir, and none confirms the model's growth from a chloride, or of a silicide or an aluminide. The model also missed our pass mark on published processes for Co, Cu, Ni, Pt, W and four nitrides, with no silicide or aluminide among them. They were listed beforehand, but the model was then changed after runs on closely related cycles, and a few weren't calculated. In rev-vdW-DF2 it grew the metal in 13 of 15 that did (7 if every adsorbate crowds every other, and 4 in RPBE), though two of those were only a Cu precursor's own decomposition. The count stayed at 13 until more of nitrogen's steps were added, which made it 14, but that came after these results had been seen, so the gain is no test. It grew the metal in just 2 of 12 more that had been set aside as poorer tests. It grew a conducting nitride in 2 of 10 that did, and only from 450 °C. Of 28 that gave an oxide, another nitride or nothing, it wrongly grew the conductor in 11 (4 with that crowding), and nothing in 14. With O₂ or O₃ as the only co-reactant, all 12 processes of Co, Cu, Ni and W really gave oxides, but it gave the metal in 7. It was off by a mean 122 K (23% of the absolute temperature; +89 K with its sign) in 11 lowest reported temperatures of growth, most of all on the nitrides, against 79 K for guessing their median. In 11 temperatures of decomposition, many only bounds and none on Cu or Ni, it was off by 264 K (51%; +264 K), or 135 K (26%; +84 K) with graphite, against 66 K. Those figures count as 650 °C the 2 that didn't grow below that, and the 7 that didn't decompose (1 with graphite)."], "members": [{"member": "RuAl(100)", "note": "As the precursor lands, a ligand already lets go of much of its hold on the metal, so its binding includes that, and its first barriers aren't those of the whole molecule. Whether a search finds such a form is partly chance, and can make similar precursors' binding differ by over 2 eV. The precursor's carbon has no sink in the model's main runs, so any that stays shuts the face, and limits the growth by assumption. A lack of deposition by the precursor alone, or a window's upper end, is therefore no sign that it's stable. In the other limit, if its carbon can also become graphite with no barrier, which may be too easy, the precursor alone still stops up to 650 °C in rev-vdW-DF2. Other residues, or fragments that don't reach bare C, can still shut the face, so that is no sign of stability either. Near or below the simulated amounts of O*, DFT's layers rebuild the face or react, so their saturation is unsure, and a real face may go on reacting.", "rev-vdW-DF2": 0.0, "r²SCAN+rVV10": 0.0, "optB88-vdW": 0.0, "RPBE": 0.0}, {"member": "RuAl(110)", "note": "The precursor's carbon has no sink in the model's main runs, so any that stays shuts the face, and limits the growth by assumption. A lack of deposition by the precursor alone, or a window's upper end, is therefore no sign that it's stable. In the other limit, if its carbon can also become graphite with no barrier, which may be too easy, the precursor alone first goes on depositing at 450 °C in rev-vdW-DF2. Only bare C atoms and chains become graphite, so any other fragments can jam the face, and delay that by over 100 K.", "rev-vdW-DF2": 0.0, "r²SCAN+rVV10": 0.0, "optB88-vdW": 0.0, "RPBE": 0.0}], "agreement": {"margin": 25.0, "all methods but RPBE": {"on_each_member's_sign": {"agree": 0, "disagree": 0, "too_close_to_tell": 2}, "on_each_pair's_order": {"agree": 0, "disagree": 0, "too_close_to_tell": 1}}, "all methods": {"on_each_member's_sign": {"agree": 0, "disagree": 0, "too_close_to_tell": 2}, "on_each_pair's_order": {"agree": 0, "disagree": 0, "too_close_to_tell": 1}}, "r²SCAN+rVV10 against rev-vdW-DF2": {"on_each_member's_sign": {"agree": 0, "disagree": 0, "too_close_to_tell": 2}, "on_each_pair's_order": {"agree": 0, "disagree": 0, "too_close_to_tell": 1}, "mean_difference": 0.0, "mean_absolute_difference_as_percent_of_the_mean_size": null, "mean_absolute_difference_in_changes_between_members_as_percent_of_their_mean_size": null}, "optB88-vdW against rev-vdW-DF2": {"on_each_member's_sign": {"agree": 0, "disagree": 0, "too_close_to_tell": 2}, "on_each_pair's_order": {"agree": 0, "disagree": 0, "too_close_to_tell": 1}, "mean_difference": 0.0, "mean_absolute_difference_as_percent_of_the_mean_size": null, "mean_absolute_difference_in_changes_between_members_as_percent_of_their_mean_size": null}, "RPBE against rev-vdW-DF2": {"on_each_member's_sign": {"agree": 0, "disagree": 0, "too_close_to_tell": 2}, "on_each_pair's_order": {"agree": 0, "disagree": 0, "too_close_to_tell": 1}, "mean_difference": 0.0, "mean_absolute_difference_as_percent_of_the_mean_size": null, "mean_absolute_difference_in_changes_between_members_as_percent_of_their_mean_size": null}}}]}